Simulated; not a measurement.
{"title": "Diffusion of Au through Ti₂AlN, as an interstitial", "series": ["Au in conducting nitrides, between the sites", "Guests in Ti₂AlN, between the sites"], "method": "Plane-wave PAW DFT in our DFT code, in a neutral periodic cell of the ideal crystal, of fixed size, at 0 K, with no zero-point energy or spin–orbit coupling. The learned potential PET-OMat-S 1.0 proposed starting structures, and gives none of the values. r²SCAN relaxed them with quicker settings: a 2×2×2 k-mesh, a smearing of 0.2 eV, coarser grids, larger cores for a host's late metals, and plane waves that fade out around 390 eV. r²SCAN's energies are single points at those structures, on a 6×6×5 mesh (interpolated from a coarser one) with that cutoff at 510 eV and a search for lower electronic and magnetic states, and are extrapolated from a smearing of 0.1 eV to none. PBEsol, RPBE and optB86b-vdW gave single points on the coarse mesh, with spin only where r²SCAN has moments and with those structures stretched to each one's own lattice, and take r²SCAN's correction for the mesh.", "search": "The potential found 16 forms and tried 61 paths between them. r²SCAN then made 15 relaxations, screened the saddles that could matter by single points, and made 13 climbing-image elastic bands, from bent starts. No saddle's vibrations were calculated. The search lets the guest push out a host atom that stays near, but adds no other defect to the ideal crystal. This is diffusion through the perfect lattice, while in a real film grain boundaries are often much faster.", "definitions": "The migration barrier is the highest saddle of the lowest path found on which the guest can travel without end, over the defect's lowest form. The highest saddle over the guest's own element is the solution energy plus the barrier. The guest comes from face-centred cubic Au. A relaxation volume is by how much the defect would swell the crystal at a fixed shape (which the bulk modulus also assumes), and directions are on the conventional cell's three axes.", "known_errors": "Interstitials' barriers in compounds haven't been checked against measurements. In tests, a final mesh 1.6 times as dense moved 9 barriers by 0.01 eV on average (0.4% of their size, and 0.03 eV at most), and 21 vacancies' formation energies by 0.03 eV on average (1.4% of their size, and 0.13 eV at most). Cells of twice the size moved 14 barriers by 0.09 eV on average (3.0% of their size, and 0.39 eV at most), and 12 vacancies' formation energies by 0.07 eV on average (2.3% of their size, and 0.29 eV at most). VASP in our DFT code's place moved 7 barriers by 0.01 eV on average (0.3% of their size, and 0.02 eV at most), and 4 vacancies' formation energies by 0.01 eV on average (0.3% of their size, and 0.02 eV at most). The search can miss a lower path or form. Of 53 routes that a test searched again, twice as hard and with other potentials, 4 ended with a saddle or a resting form over 0.1 eV lower, and 2 with one that much higher, by up to 23% of the barrier. ", "host": {"name": "Ti₂AlN", "structure": "layered MAX phase", "space_group": "P6_3/mmc (194)", "r²SCAN lattice constants, Å": [2.977, 2.977, 13.621], "r²SCAN bulk modulus, GPa": 167, "supercell": "128 sites, at least 11.91 Å from their images", "formation energy, eV per atom": {"r²SCAN": -1.3, "PBEsol": -1.29, "RPBE": -1.07, "optB86b-vdW": -1.28}, "r²SCAN mean Bader charges, e": {"Ti": 1.36, "Al": -0.84, "N": -1.88}}, "values": {"migration barrier, eV": {"r²SCAN": 0.16, "PBEsol": 0.16, "RPBE": 0.13, "optB86b-vdW": 0.13}, "solution energy, eV": {"r²SCAN": 1.46, "PBEsol": 1.47, "RPBE": 1.48, "optB86b-vdW": 1.47}, "highest saddle over the guest's own element, eV": {"r²SCAN": 1.62, "PBEsol": 1.63, "RPBE": 1.61, "optB86b-vdW": 1.6}, "directions": "That barrier is for travel within the (0 0 1) plane or any equivalent. No way in all three dimensions was established.", "agreement": "r²SCAN, PBEsol, RPBE and optB86b-vdW put the migration barrier from 0.13 to 0.16 eV, a spread of 19% of r²SCAN's value."}, "rates": {"about": "Each is log₁₀ of a rate in s⁻¹, as ν exp(−E/kT) with that functional's energy. ν is 0.68 THz, the frequency in a sine-shaped well of the limiting hop's r²SCAN height, length and mass. That leaves out the entropy and the number of equivalent hops, which can add two or more decades, and an error of 0.1 eV is 0.75 decades at 400 °C. Where the barrier is under a few kT, this law doesn't hold.", "one interstitial's passages over the highest saddle": {"100 °C": {"r²SCAN": 9.7, "PBEsol": 9.7, "RPBE": 10.1, "optB86b-vdW": 10.1}, "400 °C": {"r²SCAN": 10.6, "PBEsol": 10.6, "RPBE": 10.9, "optB86b-vdW": 10.9}, "800 °C": {"r²SCAN": 11.1, "PBEsol": 11.1, "RPBE": 11.2, "optB86b-vdW": 11.2}}}, "the lowest form, in r²SCAN": {"form": "The guest lies off the sites, 1.7 Å from the nearest.", "guest's nearest atoms' distances, Å": {"Al": [2.3, 2.3, 2.31], "Ti": [2.82, 2.82, 2.83, 2.83, 2.83, 2.83]}, "guest's Bader charge, e": -3.15, "guest's Bader volume, Å³": 28.9, "guest's moment, μB": 0.0, "relaxation volume, Å³": 17.0, "atoms around the guest (x y z from it, Å)": "Al -0.17 -2.29 0.00; Al -1.85 1.37 0.00; Al 2.09 0.97 0.00; Ti -1.48 -0.86 2.24; Ti -1.48 -0.86 -2.24; Ti 0.02 1.73 -2.24; Ti 0.02 1.73 2.24; Ti 1.51 -0.87 -2.24; Ti 1.51 -0.87 2.24; N 0.02 0.00 3.40; N 0.02 0.00 -3.40; Al -3.04 -1.73 0.00"}, "the highest saddle, in r²SCAN": {"on a hop in which": "the guest moves 2.95 Å and an atom of Al moves 1.19 Å", "guest's nearest atoms' distances, Å": {"Al": [2.31, 2.34, 2.46], "Ti": [2.68, 2.68, 2.86, 2.86]}, "guest's moment, μB": 0.0, "relaxation volume, Å³": 16.3, "atoms around the guest (x y z from it, Å)": "Al -1.10 -2.03 0.00; Al 0.62 2.25 0.00; Al 2.30 -0.87 0.00; Ti -0.98 0.98 2.30; Ti -0.98 0.98 -2.30; Ti 0.53 -1.68 2.25; Ti 0.53 -1.68 -2.25; Al -2.45 1.74 0.00; Ti 1.98 0.93 2.21; Ti 1.98 0.93 -2.21; N 0.51 0.07 3.41; N 0.51 0.07 -3.41"}, "path": {"about": "Energies here are r²SCAN's with the quicker settings, over form A, which is the lowest with the final ones. These hops can be repeated without end, and each round advances the guest by 2.58 Å along [1 2 0] on average.", "forms": {"A": {"energy, eV": 0.0, "form": "The guest lies off the sites, 1.7 Å from the nearest."}}, "hops": [{"from": "A", "to": "A", "in which": "the guest moves 2.95 Å and an atom of Al moves 1.19 Å", "top, eV": 0.17}]}, "run_times": ["r²SCAN relaxation of the perfect supercell, in our DFT code (128 atoms): 70 s on 16 vCPUs (AMD EPYC).", "r²SCAN single points at the full cutoff, on the fine mesh with a search for lower electronic states, and on the coarse mesh, in our DFT code, 4 runs (128 to 129 atoms): 373 to 732 s each on 32 vCPUs (AMD EPYC, Intel Xeon).", "single points in PBEsol, RPBE, optB86b-vdW, in our DFT code, 2 runs (128 to 129 atoms): 147 to 813 s each on 8 vCPUs (AMD EPYC, AMD EPYC 9755).", "relaxations of a reference crystal or molecule in each functional, in our DFT code, 10 runs (1 to 8 atoms): 6 to 39 s each on 8 vCPUs (AMD EPYC, Intel Xeon).", "a search for forms and paths with the learned potential PET-OMat-S 1.0, which only proposes structures (129 atoms): 1,588 s on 8 vCPUs (AMD EPYC).", "a stretch of the search for the lowest path, which is many r²SCAN relaxations and elastic bands, in our DFT code, 4 runs (129 atoms): 1,036 to 4,055 s each on 16 vCPUs (AMD EPYC, Intel Xeon)."]}